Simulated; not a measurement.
{"series": "Diffusion of Nb in place of Si, with one Si vacancy, along grain boundaries of CoSi2 (fluorite)", "what_changes": "the boundary", "about": "These values are gathered from the members' own records, and the series may have further members that aren't given here. A pair of members is compared in the methods that have both. The methods disagree on it if two put it in opposite orders, each by more than any stated margin, and it's otherwise too close to tell if one is within that margin. Signs are counted likewise. A percentage is null where the mean size is within the margin. Agreement between methods doesn't show that they're right.", "quantities": [{"quantity": "migration barrier in the easiest direction, in eV", "methods_and_checks": ["r²SCAN forms and saddles in the DFT code, from a learned potential's search, with the other methods as single points on those structures, scaled to their own lattices. They're at 0 K, with one defect in a small periodic cell. Each migration barrier counts from the lowest state in its own cell, so a boundary that binds the mover can have a higher one than the crystal and still carry more. A migration barrier leaves out the cost of forming the defect. Antisites weren't sought beside a guest, while one of the host's own defects stands for any small group that was found with that atom less or more. Too few measurements could be compared to pass or fail our migration barriers in conducting compounds. The mean error of r²SCAN was 1.56 eV for 3 loosely measured activation energies of guests in films of TiN (205% of their size, with all of ours too high). Such measurements disagree widely, and a film may have open gaps between its grains. "], "members": [{"member": "Σ11 (113)[1-10] symmetric tilt boundary", "note": "At the boundary a lone Si vacancy's lowest form has antisites in r²SCAN. Those weren't sought systematically beside the guest, so the pair may be only metastable, and its values don't compare with that vacancy's.", "r²SCAN": 3.24, "PBEsol": 3.1, "RPBE": 2.67}, {"member": "Σ5 (310)[001] symmetric tilt boundary", "note": "At the boundary a lone Si vacancy's lowest form has antisites in r²SCAN. Those weren't sought systematically beside the guest, so the pair may be only metastable, and its values don't compare with that vacancy's.", "r²SCAN": 2.79, "PBEsol": 2.56, "RPBE": 2.48}], "agreement": {"margin": 0.05, "all methods": {"on_each_member's_sign": {"agree": 2, "disagree": 0}, "on_each_pair's_order": {"agree": 1, "disagree": 0}}, "PBEsol against r²SCAN": {"on_each_member's_sign": {"agree": 2, "disagree": 0}, "on_each_pair's_order": {"agree": 1, "disagree": 0}, "mean_difference": -0.185, "mean_absolute_difference_as_percent_of_the_mean_size": 6.1, "mean_absolute_difference_in_changes_between_members_as_percent_of_their_mean_size": 20.0}, "RPBE against r²SCAN": {"on_each_member's_sign": {"agree": 2, "disagree": 0}, "on_each_pair's_order": {"agree": 1, "disagree": 0}, "mean_difference": -0.44, "mean_absolute_difference_as_percent_of_the_mean_size": 14.6, "mean_absolute_difference_in_changes_between_members_as_percent_of_their_mean_size": 57.8}}}, {"quantity": "segregation energy of the lowest state, in eV (negative where it's bound)", "methods_and_checks": ["r²SCAN forms and saddles in the DFT code, from a learned potential's search, with the other methods as single points on those structures, scaled to their own lattices. They're at 0 K, with one defect in a small periodic cell. Each migration barrier counts from the lowest state in its own cell, so a boundary that binds the mover can have a higher one than the crystal and still carry more. A migration barrier leaves out the cost of forming the defect. Antisites weren't sought beside a guest, while one of the host's own defects stands for any small group that was found with that atom less or more. Too few measurements could be compared to pass or fail our migration barriers in conducting compounds. The mean error of r²SCAN was 1.56 eV for 3 loosely measured activation energies of guests in films of TiN (205% of their size, with all of ours too high). Such measurements disagree widely, and a film may have open gaps between its grains. "], "members": [{"member": "Σ11 (113)[1-10] symmetric tilt boundary", "note": "At the boundary a lone Si vacancy's lowest form has antisites in r²SCAN. Those weren't sought systematically beside the guest, so the pair may be only metastable, and its values don't compare with that vacancy's.", "r²SCAN": -3.06, "PBEsol": -3.0, "RPBE": -2.52}, {"member": "Σ5 (310)[001] symmetric tilt boundary", "note": "At the boundary a lone Si vacancy's lowest form has antisites in r²SCAN. Those weren't sought systematically beside the guest, so the pair may be only metastable, and its values don't compare with that vacancy's.", "r²SCAN": -2.81, "PBEsol": -2.6, "RPBE": -2.28}], "agreement": {"margin": 0.05, "all methods": {"on_each_member's_sign": {"agree": 2, "disagree": 0}, "on_each_pair's_order": {"agree": 1, "disagree": 0}}, "PBEsol against r²SCAN": {"on_each_member's_sign": {"agree": 2, "disagree": 0}, "on_each_pair's_order": {"agree": 1, "disagree": 0}, "mean_difference": 0.135, "mean_absolute_difference_as_percent_of_the_mean_size": 4.6, "mean_absolute_difference_in_changes_between_members_as_percent_of_their_mean_size": 60.0}, "RPBE against r²SCAN": {"on_each_member's_sign": {"agree": 2, "disagree": 0}, "on_each_pair's_order": {"agree": 1, "disagree": 0}, "mean_difference": 0.535, "mean_absolute_difference_as_percent_of_the_mean_size": 18.2, "mean_absolute_difference_in_changes_between_members_as_percent_of_their_mean_size": 4.0}}}, {"quantity": "migration barrier in the easiest direction less the perfect crystal's, in eV", "methods_and_checks": ["r²SCAN forms and saddles in the DFT code, from a learned potential's search, with the other methods as single points on those structures, scaled to their own lattices. They're at 0 K, with one defect in a small periodic cell. Each migration barrier counts from the lowest state in its own cell, so a boundary that binds the mover can have a higher one than the crystal and still carry more. A migration barrier leaves out the cost of forming the defect. Antisites weren't sought beside a guest, while one of the host's own defects stands for any small group that was found with that atom less or more. Too few measurements could be compared to pass or fail our migration barriers in conducting compounds. The mean error of r²SCAN was 1.56 eV for 3 loosely measured activation energies of guests in films of TiN (205% of their size, with all of ours too high). Such measurements disagree widely, and a film may have open gaps between its grains. "], "members": [{"member": "Σ11 (113)[1-10] symmetric tilt boundary", "note": "At the boundary a lone Si vacancy's lowest form has antisites in r²SCAN. Those weren't sought systematically beside the guest, so the pair may be only metastable, and its values don't compare with that vacancy's.", "r²SCAN": 1.13, "PBEsol": 1.15, "RPBE": 0.79}, {"member": "Σ5 (310)[001] symmetric tilt boundary", "note": "At the boundary a lone Si vacancy's lowest form has antisites in r²SCAN. Those weren't sought systematically beside the guest, so the pair may be only metastable, and its values don't compare with that vacancy's.", "r²SCAN": 0.67, "PBEsol": 0.62, "RPBE": 0.6}], "agreement": {"margin": 0.05, "all methods": {"on_each_member's_sign": {"agree": 2, "disagree": 0}, "on_each_pair's_order": {"agree": 1, "disagree": 0}}, "PBEsol against r²SCAN": {"on_each_member's_sign": {"agree": 2, "disagree": 0}, "on_each_pair's_order": {"agree": 1, "disagree": 0}, "mean_difference": -0.015, "mean_absolute_difference_as_percent_of_the_mean_size": 3.9, "mean_absolute_difference_in_changes_between_members_as_percent_of_their_mean_size": 15.2}, "RPBE against r²SCAN": {"on_each_member's_sign": {"agree": 2, "disagree": 0}, "on_each_pair's_order": {"agree": 1, "disagree": 0}, "mean_difference": -0.205, "mean_absolute_difference_as_percent_of_the_mean_size": 22.8, "mean_absolute_difference_in_changes_between_members_as_percent_of_their_mean_size": 58.7}}}, {"quantity": "activation energy of that mover's dilute flux in the easiest direction less the perfect crystal's, in eV (with the segregation energy counted)", "methods_and_checks": ["r²SCAN forms and saddles in the DFT code, from a learned potential's search, with the other methods as single points on those structures, scaled to their own lattices. They're at 0 K, with one defect in a small periodic cell. Each migration barrier counts from the lowest state in its own cell, so a boundary that binds the mover can have a higher one than the crystal and still carry more. A migration barrier leaves out the cost of forming the defect. Antisites weren't sought beside a guest, while one of the host's own defects stands for any small group that was found with that atom less or more. Too few measurements could be compared to pass or fail our migration barriers in conducting compounds. The mean error of r²SCAN was 1.56 eV for 3 loosely measured activation energies of guests in films of TiN (205% of their size, with all of ours too high). Such measurements disagree widely, and a film may have open gaps between its grains. "], "members": [{"member": "Σ11 (113)[1-10] symmetric tilt boundary", "note": "At the boundary a lone Si vacancy's lowest form has antisites in r²SCAN. Those weren't sought systematically beside the guest, so the pair may be only metastable, and its values don't compare with that vacancy's.", "r²SCAN": -1.93, "PBEsol": -1.85, "RPBE": -1.73}, {"member": "Σ5 (310)[001] symmetric tilt boundary", "note": "At the boundary a lone Si vacancy's lowest form has antisites in r²SCAN. Those weren't sought systematically beside the guest, so the pair may be only metastable, and its values don't compare with that vacancy's.", "r²SCAN": -2.14, "PBEsol": -1.98, "RPBE": -1.68}], "agreement": {"margin": 0.05, "all methods": {"on_each_member's_sign": {"agree": 2, "disagree": 0}, "on_each_pair's_order": {"agree": 0, "disagree": 0, "too_close_to_tell": 1}}, "PBEsol against r²SCAN": {"on_each_member's_sign": {"agree": 2, "disagree": 0}, "on_each_pair's_order": {"agree": 1, "disagree": 0}, "mean_difference": 0.12, "mean_absolute_difference_as_percent_of_the_mean_size": 5.9, "mean_absolute_difference_in_changes_between_members_as_percent_of_their_mean_size": 38.1}, "RPBE against r²SCAN": {"on_each_member's_sign": {"agree": 2, "disagree": 0}, "on_each_pair's_order": {"agree": 0, "disagree": 0, "too_close_to_tell": 1}, "mean_difference": 0.33, "mean_absolute_difference_as_percent_of_the_mean_size": 16.2, "mean_absolute_difference_in_changes_between_members_as_percent_of_their_mean_size": 123.8}}}]}